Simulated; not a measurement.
{"formula": "SrHg4F10", "space_group": "I4/m", "property": "effective masses", "method": {"name": "r²SCAN without spin–orbit coupling or phonons, as the bare bands' conductivity masses, averaged over each edge's carriers at 300 K", "program": "The DFT code and BoltzTraP2 26.3.1", "known_error": "We have no test on bands as narrow as its holes', whose masses depend strongly on the functional, and whose real carriers often hop as small polarons, while in our tests the electrons' masses of 12 semiconductors were 8% off HSE06's."}, "notes": ["A carrier's mass is the harmonic mean over directions.", "The distance to the next band is the least at one k-point, among the states within 0.1 eV of the edge.", "Spin–orbit coupling on its heavy atoms can change the masses markedly.", "The remaining notes are on the crystal's structure and ground state.", "The gap of a halide in r²SCAN is typically 25 to 35% too narrow, by our tests.", "With spin–orbit coupling a gap in r²SCAN is usually too narrow, so it needn't be nearer the real one than the gap without."], "values": {"electron_mass_mₑ": 0.4, "electron_masses_by_direction_mₑ": {"in the ab plane": 0.41, "along c": 0.4}, "electron_density_of_states_mass_mₑ": 0.4, "effective_density_of_conduction_states_at_300_K_per_cm3": 6.3e+18, "conduction_bottom_at": "Γ", "distance_to_the_next_conduction_band_eV": 3.22, "hole_mass_mₑ": 14, "hole_masses_by_direction_mₑ": {"in the ab plane": 16, "along c": 12}, "hole_density_of_states_mass_mₑ": 22, "effective_density_of_valence_states_at_300_K_per_cm3": 2.5e+21, "valence_top_at": "Γ", "distance_to_the_next_valence_band_eV": 0.0}, "structure": {"cell": {"a": 8.848, "c": 5.599}, "sites": [["Sr", "2a", 0, 0, 0], ["Hg", "8h", 0.198, 0.4006, 0], ["F", "4d", 0, 0.5, 0.25], ["F", "16i", 0.1012, 0.2043, 0.2548]], "relaxed_in": "r²SCAN", "starting_structure": "a guess, made by putting other elements into another crystal's structure, and relaxing or resizing it with learned potentials"}, "ground_state": {"method": "r²SCAN", "program": "dft", "energy_above_hull_meV_per_atom": 5, "magnetic_order": "none"}, "notes_on_the_results": {"notes": ["Two bands meet at the valence top, to within 5 meV."]}, "run_times": {"this_property": ["r²SCAN single point with band energies, 3 runs (15 atoms, 45 k-points): from 5 s (bands at 1 k-point) to 8 s (bands at 42 k-points) on 4 vCPUs (AMD EPYC), summing to 20 s.", "r²SCAN single point with band energies, 4 runs (15 atoms, 45 k-points): from 15 s (bands at 265 k-points) to 27 s (bands at 320 k-points) on 16 vCPUs (Intel Xeon), summing to 77 s.", "BoltzTraP2, band interpolation and Boltzmann transport (15 atoms, 10 bands, 556 irreducible k-points): 33 s on 4 vCPUs (AMD EPYC).", "Together these used 24 vCPU-minutes."]}}